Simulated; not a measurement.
{"title": "Ordered monolayers of R–PO(OH)₂ (R = phenyl) on bare Pt(111)", "method": "Plane-wave PAW DFT in VASP 6.6.1, at 0 K with no vibrations. rev-vdW-DF2 relaxed the structures, and r²SCAN+rVV10, optB88-vdW and BEEF-vdW are single points on those. The three vdW-DFs use VASP's recommended PAW datasets at 500 eV, and r²SCAN+rVV10 harder ones at 600 eV. The single points have real-space projectors, a dipole correction and on a metal a finer mesh of k-points than the relaxations. Smearing is Gaussian, of 0.15 eV on a metal and otherwise 0.03, and energies are extrapolated to none. At each density, rigid molecules with extended chains were packed from random starts, the learned potential PET-MAD-S with D3 relaxed and varied the best of those, and DFT relaxed the lowest few. The free molecule is the lowest of up to four conformers, with its chain extended. Further searches started with a ring lying flat on the face, and at each density also with an upright molecule beside it. That one had to stay bound to the face.", "known_errors": "This kind of calculation missed our marks against measured monolayers, each of which was compared at its measured density, or else at the one with the lowest energy per molecule. For 33 layers the change of work function was off by 0.5 to 0.6 eV (69 to 87%, by the functional), mostly too negative, which is about as poor as guessing one value. Only 8 of those were measured from a clean face, and there rev-vdW-DF2 was off by 0.4 eV (56%). The tilts of 22 were off by 23° (109%), mostly too large. The thicknesses of 13 were off by 18%, and the densities of 18 by 19%, both mostly too small. The energies are unchecked. A second, harder search of 55 random layers found a packing over 0.1 eV lower for 3 of them, by up to 0.3 eV (16%). It moved their changes of work function, which depend strongly on the packing, by about 0.14 eV (12%) on average, and by up to 1.6 eV. Finer k-points moved 16 layers' energies by at most 0.02 eV (0.3% on average). The layer is a perfect crystal with at most three molecules in its cell, on a flat face. So small a cell can space the heads unevenly, which overstates a layer's crowding. A real layer has disordered chains, domains and pinholes, and may rebuild the face, as thiolates do on Cu, Ag and Au by binding adatoms. The search started from the stated form of the head, with acidic protons free to move, so another form may be lower. No barrier to forming the layer, or to its falling apart, was calculated. The energies leave out the entropy that a gas loses on binding, and any solvent, so they don't by themselves say which density forms. ", "face": {"name": "bare Pt(111)", "made": "The slab was cut from the bulk crystal, with 4 atomic layers. The lowest 2 are held at the bulk's places. It keeps the lattice constants of r²SCAN+rVV10, and was relaxed again in each layer's own cell."}, "molecule": {"formula": "C₆H₇O₃P", "smiles": "OP(=O)(O)c1ccccc1", "R": "phenyl"}, "equation": "R–PO(OH)₂ → RPO₃* + H₂", "notation": "* marks what is on the face, and a negative energy is downhill from the clean face and the gas. A tilt is from the face's normal, and the thickness runs from the clean face's highest atom to each molecule's highest, both other than H, and is averaged over the cell's molecules. The change of work function is that of the vacuum level over the face, against that under the slab.", "layers": [{"molecules_per_nm²": 5.0, "area_per_molecule_Å²": 20.0, "molecules_in_the_cell": 2, "k_points": "5×9", "energy_of_the_equation_per_molecule_eV": {"rev-vdW-DF2": -0.22, "r²SCAN+rVV10": -0.47, "optB88-vdW": -0.43, "BEEF-vdW": 0.54}, "energy_per_area_in_rev-vdW-DF2_eV_per_nm²": -1.1, "change_of_work_function_eV": {"rev-vdW-DF2": -1.93, "r²SCAN+rVV10": -1.82, "optB88-vdW": -1.86, "BEEF-vdW": -1.71}, "work_function_of_the_clean_slab_eV": {"rev-vdW-DF2": 5.97, "r²SCAN+rVV10": 5.83, "optB88-vdW": 5.98, "BEEF-vdW": 5.91}, "tilt_of_each_tail_degrees": [1, 1], "thickness_Å": 7.1, "each_molecule's_bonds_to_the_face_Å": ["O–Pt 2.06, O–Pt 2.07, O–Pt 2.07", "O–Pt 2.06, O–Pt 2.07, O–Pt 2.07"], "packings_relaxed_with_the_potential": 80, "DFT's_other_packings_above_it_eV_per_molecule": [0.06, 0.11]}, {"molecules_per_nm²": 4.28, "area_per_molecule_Å²": 23.4, "molecules_in_the_cell": 2, "k_points": "4×9", "energy_of_the_equation_per_molecule_eV": {"rev-vdW-DF2": -0.21, "r²SCAN+rVV10": -0.44, "optB88-vdW": -0.39, "BEEF-vdW": 0.43}, "energy_per_area_in_rev-vdW-DF2_eV_per_nm²": -0.9, "change_of_work_function_eV": {"rev-vdW-DF2": -1.81, "r²SCAN+rVV10": -1.71, "optB88-vdW": -1.75, "BEEF-vdW": -1.59}, "work_function_of_the_clean_slab_eV": {"rev-vdW-DF2": 5.99, "r²SCAN+rVV10": 5.84, "optB88-vdW": 5.99, "BEEF-vdW": 5.92}, "tilt_of_each_tail_degrees": [1, 1], "thickness_Å": 7.1, "each_molecule's_bonds_to_the_face_Å": ["O–Pt 2.07, O–Pt 2.08, O–Pt 2.08", "O–Pt 2.07, O–Pt 2.07, O–Pt 2.08"], "packings_relaxed_with_the_potential": 80, "DFT's_other_packings_above_it_eV_per_molecule": [0.01, 0.17]}, {"molecules_per_nm²": 3.75, "area_per_molecule_Å²": 26.7, "molecules_in_the_cell": 1, "k_points": "8×9", "energy_of_the_equation_per_molecule_eV": {"rev-vdW-DF2": -0.14, "r²SCAN+rVV10": -0.35, "optB88-vdW": -0.31, "BEEF-vdW": 0.38}, "energy_per_area_in_rev-vdW-DF2_eV_per_nm²": -0.5, "change_of_work_function_eV": {"rev-vdW-DF2": -1.71, "r²SCAN+rVV10": -1.63, "optB88-vdW": -1.66, "BEEF-vdW": -1.48}, "work_function_of_the_clean_slab_eV": {"rev-vdW-DF2": 5.99, "r²SCAN+rVV10": 5.85, "optB88-vdW": 6.0, "BEEF-vdW": 5.92}, "tilt_of_each_tail_degrees": [2], "thickness_Å": 7.1, "each_molecule's_bonds_to_the_face_Å": ["O–Pt 2.07, O–Pt 2.08, O–Pt 2.08"], "packings_relaxed_with_the_potential": 63, "DFT's_other_packings_above_it_eV_per_molecule": [0.04]}], "between_the_densities": {"molecules_per_nm²_with_the_lowest_energy_per_molecule": {"rev-vdW-DF2": 5.0, "r²SCAN+rVV10": 5.0, "optB88-vdW": 5.0, "BEEF-vdW": 3.75}, "one_density_is_within_0.05_eV_of_the_lowest_in_every_method": true, "energy_of_each_added_molecule_eV": {"from 3.75 to 4.28 per nm²": {"rev-vdW-DF2": -0.7, "r²SCAN+rVV10": -1.1, "optB88-vdW": -1.0, "BEEF-vdW": 0.7}, "from 4.28 to 5.00 per nm²": {"rev-vdW-DF2": -0.3, "r²SCAN+rVV10": -0.6, "optB88-vdW": -0.6, "BEEF-vdW": 1.2}}, "note": "An added molecule's energy is a small difference between two layers, which magnifies their errors several times."}, "structure_of_one_layer": {"molecules_per_nm²": 4.28, "cell_Å": [[-9.715, -2.404, 0.0], [0.0, -4.807, 0.0], [0.0, 0.0, 36.0]], "atoms_Å": ["Pt -2.78 -3.21 1.00 held", "Pt -1.39 -4.01 3.27 held", "Pt -0.01 0.00 5.60", "Pt -8.31 -3.19 7.85", "Pt 0.00 -3.21 1.00 held", "Pt -8.33 -6.41 3.27 held", "Pt -6.96 -2.40 5.54", "Pt -5.56 -3.22 7.77", "Pt -1.39 -0.80 1.00 held", "Pt 0.00 -1.60 3.27 held", "Pt -8.33 -4.80 5.53", "Pt -6.91 -5.62 7.83", "Pt -6.94 -5.61 1.00 held", "Pt -5.55 -1.60 3.27 held", "Pt -4.15 -2.40 5.54", "Pt -2.80 -3.19 7.85", "Pt -8.33 -3.21 1.00 held", "Pt -6.94 -4.01 3.27 held", "Pt -5.55 -4.83 5.53", "Pt -4.20 -5.62 7.83", "Pt -5.55 -3.21 1.00 held", "Pt -4.16 -4.01 3.27 held", "Pt -2.77 -4.80 5.53", "Pt -1.38 -0.81 7.87", "Pt -4.16 -5.61 1.00 held", "Pt -2.78 -1.60 3.27 held", "Pt -1.38 -2.40 5.60", "Pt -0.02 -3.21 7.88", "O -8.23 -3.32 9.92", "P -8.24 -4.81 10.37", "O -6.96 -5.56 9.91", "O -9.56 -5.53 9.93", "C -8.23 -4.80 12.16", "C -9.03 -3.87 12.84", "C -9.02 -3.85 14.24", "C -8.22 -4.76 14.94", "C -7.43 -5.68 14.26", "C -7.43 -5.71 12.87", "H -9.64 -3.16 12.28", "H -9.64 -3.12 14.77", "H -8.22 -4.74 16.04", "H -6.82 -6.40 14.82", "H -6.83 -6.43 12.32", "O -4.15 -5.56 9.91", "P -2.86 -4.81 10.37", "O -2.88 -3.32 9.92", "O -1.55 -5.53 9.93", "C -2.88 -4.79 12.16", "C -3.69 -5.69 12.87", "C -3.69 -5.65 14.26", "C -2.90 -4.73 14.94", "C -2.09 -3.84 14.23", "C -2.07 -3.87 12.84", "H -4.30 -6.41 12.32", "H -4.31 -6.36 14.82", "H -2.91 -4.70 16.04", "H -1.47 -3.11 14.76", "H -1.45 -3.17 12.27"]}, "run_times": ["rev-vdW-DF2 relaxation of a molecule in VASP, with the learned potential PET-MAD-S choosing the steps, 2 runs (17 atoms): 363 to 450 s each on 32 vCPUs (AMD EPYC, Intel Xeon).", "single points of a molecule in VASP, in rev-vdW-DF2, optB88-vdW, BEEF-vdW (17 atoms): 207 s on 32 vCPUs (Intel Xeon).", "single points of a molecule in VASP, in r²SCAN+rVV10 (17 atoms): 248 s on 32 vCPUs (AMD EPYC).", "rev-vdW-DF2 relaxation of a molecule in VASP, with the learned potential PET-MAD-S choosing the steps (2 atoms): 160 s on 8 vCPUs (AMD EPYC).", "single points of a molecule in VASP, in rev-vdW-DF2, optB88-vdW, BEEF-vdW (2 atoms): 206 s on 8 vCPUs (AMD EPYC).", "single points of a molecule in VASP, in r²SCAN+rVV10 (2 atoms): 183 s on 8 vCPUs (AMD EPYC).", "search over packings with the learned potential PET-MAD-S and D3, 5 runs (54 to 62 atoms): 185 to 676 s each on 32 vCPUs (AMD EPYC).", "rev-vdW-DF2 relaxation in VASP, with the learned potential PET-MAD-S choosing the steps, 6 runs (54 to 58 atoms): 772 to 2,060 s each on 32 vCPUs (AMD EPYC, Intel Xeon).", "rev-vdW-DF2 relaxation in VASP, with the learned potential PET-MAD-S choosing the steps, 11 runs (16 to 31 atoms): 296 to 3,145 s each on 16 vCPUs (AMD EPYC, Intel Xeon).", "single points in VASP, in rev-vdW-DF2, optB88-vdW, BEEF-vdW, 4 runs (54 to 58 atoms): 1,492 to 2,325 s each on 32 vCPUs (AMD EPYC).", "single points in VASP, in rev-vdW-DF2, optB88-vdW, BEEF-vdW, 8 runs (16 to 31 atoms): 1,462 to 5,466 s each on 16 vCPUs (AMD EPYC, Intel Xeon).", "single points in VASP, in r²SCAN+rVV10, 6 runs (16 to 58 atoms): 1,863 to 7,352 s each on 32 vCPUs (AMD EPYC, Intel Xeon).", "single points in VASP, in rev-vdW-DF2, with spin, 2 runs (54 to 58 atoms): 1,017 to 1,934 s each on 32 vCPUs (AMD EPYC).", "search over packings with the learned potential PET-MAD-S and D3, 2 runs (31 atoms): 107 to 280 s each on 16 vCPUs (AMD EPYC).", "single points in VASP, in rev-vdW-DF2, with spin (31 atoms): 891 s on 16 vCPUs (AMD EPYC)."]}